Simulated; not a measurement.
{"formula": "Ni11In5", "space_group": "P2/m", "property": "magnetic ground state among collinear orders", "method": {"name": "r²SCAN", "program": "dft", "known_error": "On metals of V to Ni other than oxides and halides in our tests, it told rightly whether a magnet has a net moment or is an antiferromagnet in 82 of 96, made strong magnets' net moments 14% too large on average, and gave moments to 13 of 22 that have no magnetic order. Its competing phases and elements may have used any of our builds. Put on one zero, their energies agreed within 0.13 meV per atom in nine of ten, but about one magnetic run in fifty ended in another state."}, "notes": ["The moments are spins alone, and a site's is that within a sphere whose radius is about 0.4 of its atom's shortest bond.", "A label such as Ni1 counts that element's sites, in the structure's order.", "Plain r²SCAN's moments in the antiferromagnetic metals that we tested were about right where the measured ones are large, but 1 to 2 μB too high where those are about 2 μB or less. Plain r²SCAN also gives moments, small or large, to many metals that have no magnetic order."], "caution": "Some of these results are doubtful; see the notes after them.", "values": {"magnetic_order": "antiferromagnetic", "kind_of_order_is_decided_in_this_method": false, "net_moment_μB_per_formula_unit": 0.0, "site_moments_μB": {"Ni1": [0.37, -0.37], "Ni3": [0.39, -0.39], "Ni4": [0.14, -0.14], "Ni5": [0.11, -0.11], "Ni6": [0.25, -0.25]}, "list_of_orders": [{"order": "the ground state's order (spins opposed in none of the Ni1–Ni1 pairs at 3.83 Å and all of the Ni6–Ni6 pairs at 8.32 Å)", "energy_meV_per_magnetic_atom": -0.6}, {"order": "parallel spins", "energy_meV_per_magnetic_atom": 0}, {"order": "spins opposed in all of the Ni1–Ni1 pairs at 3.83 Å (0.3 μB on only half of the Ni)", "energy_meV_per_magnetic_atom": 7.8}]}, "structure": {"cell": {"a": 5.262, "b": 3.826, "c": 10.567, "beta": 93.49}, "sites": [["Ni", "1a", 0, 0, 0], ["Ni", "1c", 0, 0, 0.5], ["Ni", "1d", 0.5, 0, 0], ["Ni", "2m", 0.0299, 0, 0.2449], ["Ni", "2m", 0.4721, 0, 0.7574], ["Ni", "2n", 0.238, 0.5, 0.8825], ["Ni", "2n", 0.278, 0.5, 0.3726], ["In", "1g", 0.5, 0, 0.5], ["In", "2n", 0.2053, 0.5, 0.6414], ["In", "2n", 0.2632, 0.5, 0.1251]], "relaxed_in": "r²SCAN", "starting_structure": "a guess, made by putting other elements into another crystal's structure, and relaxing or resizing it with learned potentials"}, "ground_state": {"method": "r²SCAN", "program": "dft", "energy_above_hull_meV_per_atom": 98}, "notes_on_the_results": {"notes": ["By their coarse meshes of k-points, the list's energies can be several meV off.", "The magnetic order is undecided, since the lowest states are too close to rank with confidence. One of them has a net moment of 1.2 μB per formula unit, and the values are for another. Spins are parallel out to 8.30 Å, and opposed in all of the Ni6–Ni6 pairs at 8.32 Å and in none at 8.46 Å. The spins form (001) layers 1.2 to 8.1 Å apart, three up and three down. DFT often gives a metal weak moments that the real one lacks, so this one's may not be real.", "This is the lowest state found from 23 collinear starts. The list's distances and energies, per magnetic atom, are from rougher runs with fewer k-points, on the structure relaxed from parallel spins. With the full k-points, and relaxed only where that promised a gain, this state lies 0.8 meV per magnetic atom below parallel spins. Relaxing this order promised next to no gain, so its structure is the one to which the parallel start relaxed. The list leaves out the state without moments, which lies at +10.6. The atoms that count as magnetic here are 4/11 of the Ni."]}}